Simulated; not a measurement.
{"formula": "RaAl2As2O7", "space_group": "R32", "property": "band gap", "method": {"name": "HSE06, without phonons or spin–orbit coupling, but for the values that name the coupling", "program": "dft", "known_error": "In our tests on crystals other than halides to which it gave 4 to 6 eV, HSE06 missed 14 measured band gaps by 0.4 eV on average, nearly always too narrow, and 28 edges of absorption by as much, either way."}, "notes": ["HSE06's band edges were sought on its k-mesh, at points where the ground state's bands lie at or near their edges, and where its own levels pointed to a narrower gap. So a place that symmetry doesn't fix is usually taken from those bands, and is only rough.", "The change that spin–orbit coupling makes to the gap is from HSE06 made self-consistent with it.", "Coordinates of k are in the reciprocal axes of the conventional cell.", "The remaining notes are on the crystal's structure and ground state.", "Nearly all the compounds of Ra from which the hull is built are copies of like elements' compounds, so a missing competing phase is likelier than usual."], "structure": {"cell": {"a": 5.357, "c": 24.45}, "sites": [["Ra", "3a", 0, 0, 0], ["Al", "6c", 0, 0, 0.4308], ["As", "6c", 0, 0, 0.2274], ["O", "3b", 0, 0, 0.5], ["O", "18f", 0.0108, 0.4504, 0.9314]], "relaxed_in": "r²SCAN", "starting_structure": "a guess, made by putting other elements into another crystal's structure, with its cell estimated from like compounds, by learned potentials and a fit to DFT's volumes"}, "values": {"band_gap_eV": 5.74, "gap_type": "indirect", "valence_top_at": "near k = (0.17, 0.17, 0)", "conduction_bottom_at": "near k = (0.25, 0.38, 1)", "least_direct_gap_eV": 5.78, "least_direct_gap_at": "near k = (0.25, 0.38, 1)", "band_gap_with_spin_orbit_eV": 5.73, "least_direct_gap_with_spin_orbit_eV": 5.77}, "ground_state": {"method": "r²SCAN", "program": "dft", "energy_above_hull_meV_per_atom": 0, "band_gap_eV": 4.9, "band_gap_with_spin_orbit_eV": 4.89, "magnetic_order": "none"}, "run_times": {"this_property": ["HSE06 single point with band energies, 2 runs (12 atoms): 30 s (36 k-points, bands at 4 k-points) and 30 s (25 k-points, bands at 3 k-points) on 16 vCPUs (Intel Xeon).", "HSE06+SOC single point with band energies (12 atoms, 25 k-points, bands at 3 k-points): 3.5 min on 32 vCPUs (Intel Xeon).", "Together these used 2.1 vCPU-hours."]}}